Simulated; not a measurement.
{"film": "amorphous In–Ga–Zn oxide (In:Ga:Zn = 1:1:2)", "defect": "a doubly ionised oxygen vacancy", "series": "Oxygen vacancies in whole cells of amorphous In–Ga–Zn oxides, from film to film", "method": "Plane-wave PAW DFT in our DFT code, at the one k-point (¼, ¼, ¼) and at the film's own fixed lattice. r²SCAN found the structures, with the middle of a smooth cutoff at 330 eV in the searches and then at 540 eV. HSE06, DD-PBE0 and HISS are single points at those structures, at 510 eV. DD-PBE0 has 1/ε∞ = 0.28 of exact exchange, by the film's calculated ε∞, and HISS is a double range-separated hybrid. An even number of electrons was relaxed without spin, and then tested for a lower magnetic state in r²SCAN, but not in the hybrids. \"HSE06, relaxed\" has each structure converged again in HSE06. The search alone was at the k-point (½, ½, ½). A site is named by the metals about its O in the perfect film. A vacancy's site is the O's place that is left over when all O are matched to those by the least movement. The vacancy was relaxed at every O, and again with each near O halfway into it. Further starts came from a learned potential, which relaxed nine hard shakes at every O, and annealed the 16 lowest sites for 16 ps at up to 900 K. The neutral vacancy was relaxed at every O and about the lowest ionised forms, with metals drawn together, but had no anneal of its own, which may raise the level. A neutral form counts only if it keeps its electrons, though one that gives them to the conduction band may lie lower. A minimum or a hop wasn't kept if its atoms that move over 0.5 Å (16 or more, for a neutral form) form a chain across the cell, and so join their own images. A glass can relax for good when it's disturbed. So at low or limiting minima the defect was undone and the film relaxed, and any gain of over 0.05 eV was added back there, and at each minimum that is nearer to that film than to the first. That test can miss a gain, so a low site may still owe some of its depth to one. It can also find a gain that a form hadn't taken, which puts that form too high. A vacancy's O was put back in its own place and in other holes, 24 of them for the lowest sites. Hops between those minima were then tried in rounds, the likeliest to carry the flow first, by nudged elastic bands, and each saddle was converged and relaxed down both sides. It gets the lesser of their gains, and lies no lower than either. A converged elastic band also joins its own ends, at its top, and a low one that failed to was run longer, with twice the images. A band can step over a narrow saddle or a gain, or pass through a minimum or a hop that spans the cell, and so may join its ends too low. A minimum's chain across the cell was counted from the first film. But once the search had ended, up to two refused minima of charge +2 were tested further, if they lay over 0.05 eV under the lowest and had no chain as counted from a film that had relaxed for good. Each was kept if it stayed that low after more tests for a gain, and also after allowing for its change against plain vacancies in a cell four times as large. A gain that those tests found was also added back at any kept minimum that is nearer to its film than to every earlier one. The long-range barrier is the top of the lowest way that was found from a site to its own periodic image, over the cell's lowest site, without the zero-point energy. The diffusivity D is that of one defect in equilibrium on the whole periodic network, as the mean of three axes. The search aims at the lowest way in any direction, so D is often that of one channel, which repeats from cell to cell. Rates are from harmonic transition-state theory with quantum modes and no thermal expansion, times Skodje and Truhlar's tunnelling factor for a parabolic barrier. A prefactor is one saddle's rate divided by exp(−barrier/kT), so it includes the zero-point energy, which the barrier leaves out. Every method's rate has r²SCAN's prefactor, in which any other mode within 15 cm⁻¹ of zero counts as 15. The modes are the whole cell's, at the search's settings. A site's share of the time includes its vibrations' free energy, and a rate from the lowest site counts only for that site's share. Only the sites and saddles that matter most were converged at 540 eV, and have their own hybrids and modes. The rest keep the search's energies, moved as those moved on average, though a hybrid can reorder them by a few tenths of an eV. A linear fit of ours, of the hybrids' energies to interatomic distances, then picked any further minima of charge +2 that a hybrid might put under the lowest, and up to three of those were converged too. One was passed over if it lay in another relaxed film, or if its own or a neighbour's undoing showed a gain in r²SCAN, or by that fit one of over half its depth in a hybrid. No value is the fit's. It also picked saddles to converge, where their assumed heights made a hybrid's way across seem too low or too high. A step's free energy is never taken as lower than that of either end. Where unconverged minima more than halved D in that way, the weightiest were converged too. A missed hop would make D too low, and a missed deeper site too high. A real film also has rarer and deeper sites than one cell, and other defects that trap, so fewer defects should move more slowly there. A formation energy has the Fermi level at the same method's conduction edge, with the atoms at rest, counts O from ½O₂ and H from ½H₂, and has Kumagai and Oba's correction for a charge's images, as the mean over the cell's converged structures at that charge. The level is the Fermi level at which the lowest forms that were found at the two charges tie, wherever they lie in the cell. It's counted from that edge, so one in the gap is negative. D is the vacancy's, as the net flow of O that it carries, and not a tracer's. D at the edge is for the Fermi level at the conduction edge, if the ionised vacancy freely becomes the cell's lowest neutral one, which is assumed not to move. That one's hops would raise it, and a lower neutral form would lower it. It leaves out the charge +1, and the change in vibrations between those two. In, Ga and Zn count as bonded to O within 2.65, 2.35 and 2.5 Å, and to H within 2.45, 2.2 and 2.25. A bond to O is broken or made if it passes that by 0.15 Å on both sides.", "film's_making": "The film is modelled by 8 cubic, periodic and stoichiometric cells of 162 atoms, with no surface and no hydrogen of their own. A learned potential cooled each from a melt, at 30 K/ps from 1,900 to 700 K, at no pressure. Most compositions were cooled more slowly, but those like this one then tend to crystallise. r²SCAN relaxed the cells to zero pressure, though a cube keeps a shear stress of about 1 GPa, and aged them: it put a vacancy (neutral, and +2) or a proton at each O, or a hydride beside each metal atom, relaxed, undid that and relaxed again, and kept any form that was over 0.04 eV lower with no O–O or metal–metal bond. A wider search can still find lower ones. A sputtered or ALD film isn't made so, and its structure may differ.", "known_errors": "An ionised vacancy's change fills much of so small a cell, so one cell's figures are rough. In six cells of different compositions, r²SCAN's search went on with more starts at every O, about 65% more hops and a longer anneal at 1,000 K. That found a lower way across in three, by 0.10 to 0.32 eV, and moved the barrier by 0.13 eV (root mean square; 9%) and D at 300 °C by 0.9 of a decade. In 12 cells the lowest site and the two weightiest saddles were converged again in a cell eight times as large, in r²SCAN at the lower cutoff and with no new search. The heights of 19 saddles moved by 0.27 eV (root mean square; 19% of the mean barrier), and by up to 0.8, while 5 didn't converge. None of those cells was of lowered density. A minimum that is nearer to several relaxed films than to the first takes the greatest of their gains, which may be too much. At the search's own sites every method takes r²SCAN's gain, which the lowest has in about a third of the cells. Some of a site's depth in a hybrid may be a gain of the film's that r²SCAN lacks. The remaining tests were of single hops in such films. At the full cutoff and with opposite finite differences, 12 hops' r²SCAN prefactors moved by 0.08 of a decade (root mean square; 20%), but the harmonic approximation itself wasn't tested. At the same structures, 31 r²SCAN barriers differed in VASP by 0.05 eV (root mean square; 6%). Against the RPA at the same structures, 36 barriers of defects with H were on average 12% lower in r²SCAN, and 7 to 8% in HSE06 and DD-PBE0, while HISS's scattered by 12%. For 24 of bare vacancies, the root mean square difference was 5% in HSE06 and DD-PBE0, 10% in r²SCAN and 14% in HISS.", "lab_check": "We found no measured barrier or rate that is known to be this defect's, so these values are unchecked. Models of films' anneals and transistors' drift that were built on like calculations have missed their tests against measurements.", "cell": {"name": "cell 7", "atoms": "In18 Ga18 Zn36 O90", "side_Å": 12.91, "film's_density_g/cm³": 5.67, "defects_per_cm³": "5e+20"}, "search": "658 relaxations and 630 tried hops gave 566 minima and 339 saddles that were kept. Of those, 7 sites and 12 tops were converged at 540 eV and kept, which in r²SCAN at 300 °C have 94% of the defect's time and 79% of the resistance. The main ones are given.", "lowest_sites": [{"site": "O 109 (InZn3)", "film's_change": {"furthest_move": "Zn by 2.35 Å", "move_over_0.5_Å": "4 Zn and 7 O", "bonds_broken": "3 In–O and 7 Zn–O", "bonds_made": "2 In–O and 8 Zn–O"}, "over_the_lowest_eV": {"r²SCAN": 0.0, "HSE06": 0.0, "DD-PBE0": 0.0, "HISS": 0.0, "HSE06, relaxed": 0.0}, "share_of_the_defect's_time_in_r²SCAN": {"100 °C": "16%", "400 °C": "6%"}}, {"site": "O 72 (In2Zn2)", "film's_change": {"furthest_move": "O by 1.66 Å", "move_over_0.5_Å": "7 O, 6 Zn and 2 In", "bonds_broken": "5 In–O and 4 Zn–O", "bonds_made": "5 In–O, 1 Ga–O and 5 Zn–O"}, "over_the_lowest_eV": {"r²SCAN": 0.1, "HSE06": 0.29, "DD-PBE0": 0.34, "HISS": 0.47, "HSE06, relaxed": 0.3}, "share_of_the_defect's_time_in_r²SCAN": {"100 °C": "54%", "400 °C": "44%"}, "notes": ["Here or in a minimum beside it the film itself has relaxed for good, for which 0.47 eV, from the search, was added to every method's energy."]}], "lowest_way_across_in_r²SCAN": {"steps": 15, "sites": "O 151 (In3Zn), O 142 (In3Zn), O 75 (In2Zn2), O 92 (In2Zn2), O 136 (InGaZn), O 103 (InZn3), O 151 (In3Zn)"}, "limiting_steps": [{"step": "the film rearranges about the defect", "top": "a saddle", "sites": ["In3Zn"], "O_moves_Å": 0.85, "film's_change": {"furthest_move": "O by 1.18 Å", "move_over_0.5_Å": "3 O, 2 In and 1 Zn", "bonds_broken": "2 In–O and 1 Zn–O", "bonds_made": "3 In–O and 2 Zn–O"}, "moving_O's_metals": "Ga at 1.85 Å (4 O), Zn at 1.90 Å (4 O), In at 2.49 Å (6 O)", "atoms_within_3.5_Å_of_the_moving_O_xyz": "O 0.00 0.00 0.00; Ga -1.16 -1.37 0.45; Zn 1.02 0.61 1.48; In 0.31 1.24 -2.14; Zn 2.17 -1.19 -0.67; O 2.16 0.46 -1.67; O -2.74 -0.80 -0.38; O 2.33 -1.01 1.49; O -0.73 -2.93 -0.49; O -0.75 -0.35 -2.99; O -1.00 -2.04 2.19; Ga -2.33 -0.70 -2.19; O 2.51 1.93 1.33; O 0.51 0.66 3.38", "imaginary_wavenumber_cm⁻¹": 46, "over_the_lowest_site_eV": {"r²SCAN": 1.41, "HSE06": 1.54, "DD-PBE0": 1.54, "HISS": 1.5, "HSE06, relaxed": 1.53}, "prefactor_from_r²SCAN's_lowest_site_THz": {"100 °C": 28.0, "200 °C": 31.0, "300 °C": 33.0, "400 °C": 34.0}, "share_of_the_network's_resistance_in_r²SCAN": {"100 °C": "32%", "400 °C": "18%"}}, {"step": "the film rearranges about the defect", "top": "a saddle", "sites": ["In3Zn"], "O_moves_Å": 0.85, "film's_change": {"furthest_move": "O by 1.18 Å", "move_over_0.5_Å": "3 O, 2 In and 1 Zn", "bonds_broken": "3 In–O and 2 Zn–O", "bonds_made": "2 In–O and 1 Zn–O"}, "moving_O's_metals": "Ga at 1.86 Å (4 O), Zn at 1.90 Å (4 O), In at 2.45 Å (6 O)", "atoms_within_3.5_Å_of_the_moving_O_xyz": "O 0.00 0.00 0.00; Ga -1.13 -1.41 0.45; Zn 1.05 0.57 1.47; In 0.34 1.20 -2.12; Zn 2.25 -1.23 -0.69; O 2.20 0.43 -1.66; O -2.72 -0.85 -0.39; O 2.37 -1.03 1.47; O -0.70 -2.95 -0.50; O -0.72 -0.39 -2.99; O -0.95 -2.08 2.19; Ga -2.30 -0.74 -2.19; O 2.52 1.91 1.34; O 0.55 0.64 3.38", "imaginary_wavenumber_cm⁻¹": 38, "over_the_lowest_site_eV": {"r²SCAN": 1.38, "HSE06": 1.5, "DD-PBE0": 1.5, "HISS": 1.45, "HSE06, relaxed": 1.5}, "prefactor_from_r²SCAN's_lowest_site_THz": {"100 °C": 5.3, "200 °C": 6.0, "300 °C": 6.4, "400 °C": 6.7}, "share_of_the_network's_resistance_in_r²SCAN": {"100 °C": "15%", "400 °C": "6%"}, "sets_the_barrier_in": ["r²SCAN"]}, {"step": "the film rearranges about the defect", "top": "a saddle", "sites": ["InGaZn", "In2Zn2"], "O_moves_Å": 1.2, "film's_change": {"furthest_move": "O by 1.20 Å", "move_over_0.5_Å": "2 O and 1 Ga", "bonds_broken": "1 Ga–O", "bonds_made": "1 In–O"}, "moving_O's_metals": "Zn at 1.95 Å (4 O), Zn at 2.04 Å (4 O), Zn at 2.04 Å (4 O)", "atoms_within_3.5_Å_of_the_moving_O_xyz": "O 0.00 0.00 0.00; Zn 0.50 -0.08 -1.88; Zn -0.75 1.90 0.06; Zn 0.35 -1.65 1.15; Ga -2.37 -0.59 -0.56; In 2.18 1.43 0.61; O -0.29 1.83 -1.99; O -0.13 -0.69 2.78; O 0.89 -2.12 -1.91; O -1.50 1.92 1.85; O -2.78 -1.10 1.09; O 0.82 3.16 0.23; O -0.84 -3.19 0.61; O -2.12 -1.94 -1.75; O 3.40 -0.34 -0.14", "imaginary_wavenumber_cm⁻¹": 202, "over_the_lowest_site_eV": {"r²SCAN": 1.19, "HSE06": 1.3, "DD-PBE0": 1.3, "HSE06, relaxed": 1.3}, "prefactor_from_r²SCAN's_lowest_site_THz": {"100 °C": 5.4, "200 °C": 5.9, "300 °C": 6.3, "400 °C": 6.5}, "share_of_the_network's_resistance_in_r²SCAN": {"100 °C": "1%", "400 °C": "14%"}}, {"step": "the film rearranges about the defect", "top": "a saddle", "sites": ["In3Zn"], "O_moves_Å": 0.86, "film's_change": {"furthest_move": "O by 1.15 Å", "move_over_0.5_Å": "3 O, 2 In and 2 Zn", "bonds_broken": "2 In–O and 1 Zn–O", "bonds_made": "3 In–O and 2 Zn–O"}, "moving_O's_metals": "Ga at 1.85 Å (4 O), Zn at 1.89 Å (4 O), In at 2.51 Å (6 O)", "atoms_within_3.5_Å_of_the_moving_O_xyz": "O 0.00 0.00 0.00; Ga -1.15 -1.39 0.40; Zn 1.02 0.60 1.48; In 0.33 1.29 -2.13; Zn 2.18 -1.16 -0.70; O 2.18 0.50 -1.67; O -2.73 -0.87 -0.49; O 2.35 -0.99 1.47; O -0.65 -0.35 -2.94; O -0.72 -2.95 -0.55; O -0.99 -2.07 2.16; Ga -2.30 -0.71 -2.30; O 2.49 1.95 1.32; O 0.48 0.66 3.37", "imaginary_wavenumber_cm⁻¹": 56, "over_the_lowest_site_eV": {"r²SCAN": 1.38, "HSE06": 1.49, "DD-PBE0": 1.49, "HISS": 1.44, "HSE06, relaxed": 1.48}, "prefactor_from_r²SCAN's_lowest_site_THz": {"100 °C": 5.1, "200 °C": 5.8, "300 °C": 6.2, "400 °C": 6.5}, "share_of_the_network's_resistance_in_r²SCAN": {"100 °C": "12%", "400 °C": "5%"}, "sets_the_barrier_in": ["HSE06", "DD-PBE0", "HISS", "HSE06, relaxed"]}], "long-range_barrier_eV": {"r²SCAN": 1.38, "HSE06": 1.49, "DD-PBE0": 1.49, "HISS": 1.44, "HSE06, relaxed": 1.48}, "its_range_across_methods": {"eV": 0.11, "percent_of_their_mean": 7}, "that_barrier_plus_the_lowest_site's_formation_energy_eV": {"r²SCAN": 3.62, "HSE06": 3.9, "DD-PBE0": 4.78, "HISS": 4.85, "HSE06, relaxed": 3.95}, "plainly_relaxed_vacancies_over_the_lowest_site_in_r²SCAN_eV": {"least": 0.28, "median": 1.89}, "level_(+2/0)_between_the_lowest_forms,_from_the_conduction_edge_eV": {"r²SCAN": 0.26, "HSE06": 0.1, "DD-PBE0": -0.31, "HISS": -0.16, "HSE06, relaxed": 0.08}, "diffusivity": {"100 °C": {"log10_of_D_in_cm²/s": {"r²SCAN": -20.4, "HSE06": -21.2, "DD-PBE0": -21.1, "HISS": -20.4, "HSE06, relaxed": -21.1}, "range_in_decades": 0.8, "log10_of_D_at_the_edge": {"r²SCAN": -20.4, "HSE06": -21.2, "DD-PBE0": -29.4, "HISS": -24.8, "HSE06, relaxed": -21.1}}, "200 °C": {"log10_of_D_in_cm²/s": {"r²SCAN": -16.6, "HSE06": -16.9, "DD-PBE0": -16.8, "HSE06, relaxed": -16.8}, "range_in_decades": 0.7, "log10_of_D_at_the_edge": {"r²SCAN": -16.6, "HSE06": -16.9, "DD-PBE0": -23.3, "HISS": -19.6, "HSE06, relaxed": -16.8}}, "300 °C": {"log10_of_D_in_cm²/s": {"HISS": -13.5}, "range_in_decades": 0.6}, "400 °C": {"log10_of_D_in_cm²/s": {"r²SCAN": -12.4, "HSE06": -12.4, "DD-PBE0": -12.2, "HISS": -11.7, "HSE06, relaxed": -12.3}, "range_in_decades": 0.7, "log10_of_D_at_the_edge": {"r²SCAN": -12.4, "HSE06": -12.4, "DD-PBE0": -16.5, "HISS": -13.8, "HSE06, relaxed": -12.3}}}, "Arrhenius_fit_of_D": {"activation_energy_eV": {"r²SCAN": 1.34, "HSE06": 1.47, "DD-PBE0": 1.48, "HISS": 1.45, "HSE06, relaxed": 1.46}, "log10_of_D0_in_cm²/s": {"r²SCAN": -2.4, "HSE06": -1.3, "DD-PBE0": -1.1, "HISS": -0.8, "HSE06, relaxed": -1.3}}, "notes": ["The defect was undone at 71 minima of charge +2, and gains of up to 1.24 eV were added back at 82 of all 566. Without that, r²SCAN's barrier in the search would be 1.73 eV and not 1.39.", "In the search's r²SCAN a refused minimum lay 0.20 eV (15% of the long-range barrier) under the lowest site, in a film that had relaxed for good, with the gain that was then known added back. It wasn't kept, as its own or a neighbouring minimum's test found a still lower film, though it may not have taken all that gain."], "run_times": ["rough r²SCAN relaxations of a search, in our DFT code, 9 runs (162 atoms): 30 to 289 s each on 8 vCPUs (AMD EPYC).", "rough r²SCAN searches for saddles, from guesses or nudged elastic bands, with their descents, in our DFT code, 210 runs (161 atoms): 30 to 167 s each on one H200.", "rough r²SCAN relaxations of a search, in our DFT code, 244 runs (162 atoms): 8 to 57 s each on one H200.", "rough r²SCAN nudged elastic bands with twice the images, and their saddles and descents, in our DFT code, 2 runs (161 atoms): 76 to 90 s each on one H200.", "rough r²SCAN relaxations of a search, in our DFT code, 15 runs (162 atoms): 215 to 1,545 s each on 4 vCPUs (AMD EPYC, Intel Xeon).", "r²SCAN relaxation and single point, in our DFT code, 7 runs (161 atoms): 14 to 19 s each on one H200.", "single points in HSE06, DD-PBE0, HISS, with the search for lower states, in our DFT code, 19 runs (161 atoms): 37 to 82 s each on one H200.", "HSE06 relaxation and single point, in our DFT code, 7 runs (161 atoms): 20 to 30 s each on one H200.", "the whole cell's rough r²SCAN force constants, by finite differences, in our DFT code, 19 runs (161 atoms): 109 to 164 s each on one H200.", "r²SCAN saddle search and single point, in our DFT code, 12 runs (161 atoms): 13 to 26 s each on one H200.", "HSE06 saddle search and single point, in our DFT code, 12 runs (161 atoms): 26 to 71 s each on one H200.", "the molecule O₂ in each method, in our DFT code (2 atoms): 54 s on one H200."]}